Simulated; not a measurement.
{"material": "P6₃/mmc WSe₂(0001) on P4/nmm LaOF(001)", "family": "junctions of semiconductors and insulators", "design": {"substrate": "LaOF", "film": "WSe2", "fit": 1}, "method": "One abrupt interface between two stoichiometric slabs in vacuum, at 0 K, with the film strained to the substrate. Indices are on the axes of each space group's standard setting. Each crystal was relaxed beforehand in r²SCAN+rVV10 in VASP. The learned potential PET-MAD ranked its faces and endings, and with D3 chose the arrangement, and but for magnetic metals and some other magnets set the film's thinning and inner displacements and each slab's far face, which DFT holds as they are. r²SCAN+rVV10 in our DFT code (PAW, 480 eV, dipole correction) relaxed up to 6 Å on each side of the interface, and the same atoms of each slab alone, for up to three pairs of endings. The values are those of the pair with the highest work of separation less the cost of its two cuts, which is the potential's less what the bare slabs gain in DFT. Band edges are those of the unstrained bulk crystals in HSE06, plus any spin–orbit shift from r²SCAN in VASP, lined up by the atoms' potentials in each slab's middle, and followed to the interface along any field there.", "check_against_measurements": {"summary": "The valence offsets were compared with published measurements on 103 pairs, whatever face was measured, and the conduction offsets on 40, many of them derived from measured gaps. They were 0.91 and 0.93 eV off (root mean square). Half of the valence offsets were within 0.38 eV, but 19 missed by over 1 eV, and the worst by 3.9 eV. Sorted afterwards, those with a face that is said to be made neutral by a partly filled plane, or with a warning of a field, did no better than predicting no change, and those with a gap of over 6 eV were about 1.2 eV off. The work and the dipole are unchecked. About a fifth of the library was added after this comparison: most of its magnets, ordered alloys and semimetals, every crystal of over 24 atoms, and those with Pr, Nd or a noble gas.", "properties": {"valence offset": {"bar": "missed, with a mean error in a change of 0.92 eV, against a bar of 0.35 and 1.76 for predicting no change", "least_change_taken_as_resolved": "0.95 eV"}, "conduction offset": {"bar": "missed, with a mean error in a change of 0.70 eV, against a bar of 0.35 and 1.42 for predicting no change", "least_change_taken_as_resolved": "0.95 eV"}}}, "warnings": ["Nothing tests how far the two crystals would react in time, or whether this interface could be grown. Other faces, endings or oxygen contents can give very different values."], "caution": "Some of these results are doubtful; see the notes after them.", "substrate": {"formula": "LaOF", "space_group": "P4/nmm", "lattice_lengths_A": [4.059, 4.059, 5.797], "face": "(001)", "cells_in_the_ending": 1, "outer_planes_before_relaxing": "F, La at 1.6 Å, O₂ at 2.9 Å (the cut goes through a plane of F₂, and leaves it partly filled, with F)", "on_the_relaxed_bare_face": "each element's outermost atom lies at a depth of 0.0 Å for F, 1.3 Å for La and 2.5 Å for O", "hse06_gap_eV": 6.39, "r2scan_rvv10_gap_without_spin_orbit_coupling_eV": 5.02, "spin_orbit_coupling_included": true, "bare_ionisation_energy_eV": 7.66, "bare_electron_affinity_eV": 1.26}, "film": {"formula": "WSe2", "space_group": "P6_3/mmc", "lattice_lengths_A": [3.299, 3.299, 13.083], "face": "(0001)", "cells_in_the_ending": 1, "outer_planes_before_relaxing": "Se, W at 1.7 Å", "on_the_relaxed_bare_face": "each element's outermost atom lies at a depth of 0.0 Å for Se and 1.6 Å for W", "note": "The lattice lengths are the unstrained crystal's, and the bare levels the strained film's.", "hse06_gap_eV": 1.42, "r2scan_rvv10_gap_without_spin_orbit_coupling_eV": 1.12, "spin_orbit_coupling_included": true, "bare_ionisation_energy_eV": 5.23, "bare_electron_affinity_eV": 3.82}, "fit": "5 cells of WSe₂(0001) on 3 of LaOF(001), with [1-100] along [110], in 49.4 Å² and 132 atoms; the film is strained by +4.4% and +0.4% in the plane and −0.8% along its normal", "values": {"valence_offset_eV": 1.69, "conduction_offset_eV": -3.28, "work_of_separation_J_per_m2": 0.28, "shortest_distance_across_A": 3.0, "interface_dipole_eV": -0.73, "alignment": "straddling (type I), with the lower conduction edge in WSe₂ and the higher valence edge in WSe₂"}, "standard_errors": {}, "definitions": {"valence_offset_eV": "The film's valence edge less the substrate's.", "conduction_offset_eV": "The film's conduction edge less the substrate's.", "work_of_separation_J_per_m2": "The energy to part the interface into two relaxed slabs, with the film still strained.", "shortest_distance_across_A": "The shortest distance between an atom of the substrate and one of the film.", "interface_dipole_eV": "How far joining raises the film's levels against the substrate's, from where a common vacuum level puts them."}, "search": ["the learned potential PET-MAD, with D3's dispersion, relaxed 32 placings, and has a work of separation of 0.30 J/m² for this one", "LaOF ends, before relaxing and in one cell of its face, in F, La at 1.6 Å, O₂ at 2.9 Å (the cut goes through a plane of F₂, and leaves it partly filled, with F)", "WSe₂ ends, before relaxing and in one cell of its face, in Se, W at 1.7 Å"], "other_endings": [], "bonding": "shortest distance across 3.00 Å (Se–F, the film's atom first); contacts within 1.17 times their covalent radii and 0.7 Å of both atoms' shortest: Se–La 2.0 per nm² at 3.79 Å", "structure": {"cell_A": [[4.059, 4.059, 0.0], [-8.117, 4.059, 0.0], [0.0, 0.0, 61.44]], "symbols": "F La O O La F F La O O La F F La O O La F F La O O La F F La O O La F F La O O La F F La O O La F F La O O La F F La O O La F F La O O La F F La O O La F F La O O La F Se W Se Se W Se Se W Se Se W Se Se W Se Se W Se Se W Se Se W Se Se W Se Se W Se Se W Se Se W Se Se W Se Se W Se Se W Se Se W Se Se W Se Se W Se Se W Se Se W Se", "substrate_atoms": 72, "positions_from_the_learned_potential_A": [[-4.03, 4.06, 6.78], [-4.06, 6.08, 8.14], [-4.06, 4.06, 9.53], [-2.03, 6.09, 9.29], [-2.03, 4.06, 10.67], [-4.06, 4.06, 12.33], [-2.03, 6.09, 12.33], [-4.06, 6.09, 13.98], [-4.06, 4.06, 15.23], [-2.03, 6.09, 15.23], [-2.03, 4.06, 16.49], [-4.06, 4.06, 18.13], [-2.03, 6.09, 18.13], [-4.06, 6.09, 19.77], [-4.06, 4.06, 21.03], [-2.03, 6.09, 21.03], [-2.03, 4.06, 22.28], [-4.06, 4.06, 23.93], [-2.03, 6.09, 23.93], [-4.07, 6.09, 25.61], [-4.08, 4.07, 26.91], [-2.01, 6.09, 26.76], [-2.12, 4.05, 28.1], [-3.19, 6.07, 29.13], [-8.09, 4.06, 6.78], [-0.0, 2.02, 8.14], [-0.0, 0.0, 9.53], [-6.09, 6.09, 9.29], [-6.09, 4.06, 10.67], [0.0, 0.0, 12.33], [2.03, 2.03, 12.33], [-0.0, 2.03, 13.98], [0.0, 0.0, 15.23], [2.03, 2.03, 15.23], [-6.09, 4.06, 16.49], [0.0, 0.0, 18.13], [2.03, 2.03, 18.13], [-0.0, 2.03, 19.77], [0.0, 0.0, 21.03], [2.03, 2.03, 21.03], [-6.09, 4.06, 22.28], [0.0, 0.0, 23.93], [2.03, 2.03, 23.93], [-0.01, 2.02, 25.61], [4.03, 4.05, 26.91], [-6.08, 6.08, 26.78], [-6.2, 4.05, 28.11], [0.68, 2.09, 29.05], [0.03, 4.06, 6.78], [-0.0, 6.08, 8.14], [-0.0, 4.06, 9.53], [-2.03, 2.03, 9.29], [2.02, 4.06, 10.67], [-0.0, 4.06, 12.33], [-2.03, 2.03, 12.33], [-0.0, 6.09, 13.98], [-0.0, 4.06, 15.23], [-2.03, 2.03, 15.23], [2.03, 4.06, 16.49], [-0.0, 4.06, 18.13], [-2.03, 2.03, 18.13], [-0.0, 6.09, 19.77], [-0.0, 4.06, 21.03], [-2.03, 2.03, 21.03], [2.03, 4.06, 22.28], [-0.0, 4.06, 23.93], [-2.03, 2.03, 23.93], [-4.07, 2.04, 25.61], [-0.03, 4.06, 26.87], [-2.01, 2.03, 26.77], [1.88, 4.07, 28.1], [-3.42, 1.98, 29.04], [-1.55, 1.25, 54.66], [0.34, 0.7, 53.02], [-1.55, 1.25, 51.39], [0.32, 0.67, 48.05], [-1.56, 1.22, 46.41], [0.32, 0.67, 44.77], [-1.56, 1.22, 41.56], [0.32, 0.67, 39.92], [-1.56, 1.22, 38.28], [0.24, 0.63, 34.94], [-1.64, 1.19, 33.31], [0.25, 0.61, 31.69], [-3.98, 3.68, 54.66], [-2.1, 3.13, 53.02], [-3.98, 3.68, 51.39], [-2.11, 3.1, 48.05], [-4.0, 3.66, 46.41], [-2.11, 3.1, 44.77], [-4.0, 3.66, 41.56], [-2.11, 3.11, 39.92], [-4.0, 3.66, 38.28], [-2.18, 3.07, 34.94], [-4.08, 3.63, 33.31], [-2.18, 3.08, 31.69], [-0.73, 4.49, 54.66], [1.15, 3.94, 53.02], [-0.73, 4.49, 51.39], [1.14, 3.92, 48.05], [-0.75, 4.47, 46.41], [1.13, 3.92, 44.77], [-0.75, 4.47, 41.56], [1.13, 3.92, 39.92], [-0.75, 4.47, 38.28], [1.06, 3.88, 34.94], [-0.82, 4.44, 33.31], [1.06, 3.88, 31.69], [1.7, 2.06, 54.66], [-4.53, 5.57, 53.02], [1.7, 2.06, 51.39], [-4.55, 5.54, 48.05], [1.68, 2.03, 46.41], [-4.55, 5.54, 44.77], [1.68, 2.04, 41.56], [-4.55, 5.54, 39.92], [1.68, 2.04, 38.28], [-4.63, 5.5, 34.94], [1.6, 1.99, 33.31], [-4.64, 5.5, 31.68], [-3.17, 6.93, 54.66], [-1.29, 6.38, 53.02], [-3.17, 6.93, 51.39], [-1.3, 6.35, 48.05], [-3.19, 6.9, 46.41], [-1.3, 6.35, 44.77], [-3.19, 6.91, 41.56], [-1.3, 6.36, 39.92], [-3.19, 6.91, 38.28], [-1.38, 6.32, 34.94], [-3.27, 6.86, 33.31], [-1.38, 6.32, 31.69]], "relaxed_positions_A": [[-4.03, 4.06, 6.78], [-4.06, 6.08, 8.14], [-4.06, 4.06, 9.53], [-2.03, 6.09, 9.29], [-2.03, 4.06, 10.67], [-4.06, 4.06, 12.33], [-2.03, 6.09, 12.33], [-4.06, 6.09, 13.98], [-4.06, 4.06, 15.23], [-2.03, 6.09, 15.23], [-2.03, 4.06, 16.49], [-4.06, 4.06, 18.13], [-2.03, 6.09, 18.13], [-4.06, 6.09, 19.77], [-4.06, 4.06, 21.03], [-2.03, 6.09, 21.03], [-2.03, 4.06, 22.28], [-4.06, 4.06, 23.93], [-2.03, 6.09, 23.93], [-4.08, 6.09, 25.57], [-4.09, 4.06, 26.91], [-2.03, 6.08, 26.74], [-2.13, 4.05, 28.08], [-3.03, 6.08, 29.23], [-8.09, 4.06, 6.78], [-0.0, 2.02, 8.14], [-0.0, 0.0, 9.53], [-6.09, 6.09, 9.29], [-6.09, 4.06, 10.67], [0.0, 0.0, 12.33], [2.03, 2.03, 12.33], [0.0, 2.03, 13.98], [0.0, 0.0, 15.23], [2.03, 2.03, 15.23], [-6.09, 4.06, 16.49], [0.0, 0.0, 18.13], [2.03, 2.03, 18.13], [0.0, 2.03, 19.77], [0.0, 0.0, 21.03], [2.03, 2.03, 21.03], [-6.09, 4.06, 22.28], [0.0, 0.0, 23.93], [2.03, 2.03, 23.93], [-0.02, 2.02, 25.57], [4.03, 4.05, 26.92], [-6.09, 6.08, 26.74], [-6.18, 4.05, 28.09], [1.1, 2.03, 29.25], [0.03, 4.06, 6.78], [-0.0, 6.08, 8.14], [-0.0, 4.06, 9.53], [-2.03, 2.03, 9.29], [2.02, 4.06, 10.67], [0.0, 4.06, 12.33], [-2.03, 2.03, 12.33], [0.0, 6.09, 13.98], [0.0, 4.06, 15.23], [-2.03, 2.03, 15.23], [2.03, 4.06, 16.49], [0.0, 4.06, 18.13], [-2.03, 2.03, 18.13], [0.0, 6.09, 19.77], [0.0, 4.06, 21.03], [-2.03, 2.03, 21.03], [2.03, 4.06, 22.28], [0.0, 4.06, 23.93], [-2.03, 2.03, 23.93], [-4.07, 2.02, 25.58], [-0.04, 4.04, 26.91], [-2.03, 2.03, 26.75], [1.92, 4.05, 28.09], [-3.17, 1.99, 29.19], [-1.54, 1.27, 54.66], [0.34, 0.72, 53.02], [-1.54, 1.27, 51.39], [0.33, 0.69, 48.05], [-1.56, 1.24, 46.41], [0.32, 0.69, 44.77], [-1.56, 1.25, 41.57], [0.32, 0.7, 39.92], [-1.56, 1.25, 38.28], [0.3, 0.67, 35.06], [-1.58, 1.23, 33.42], [0.3, 0.66, 31.79], [-3.98, 3.71, 54.66], [-2.1, 3.15, 53.02], [-3.98, 3.71, 51.39], [-2.11, 3.13, 48.05], [-4.0, 3.68, 46.41], [-2.11, 3.13, 44.77], [-4.0, 3.68, 41.57], [-2.11, 3.13, 39.92], [-4.0, 3.68, 38.28], [-2.12, 3.12, 35.06], [-4.01, 3.67, 33.43], [-2.12, 3.13, 31.79], [-0.73, 4.52, 54.66], [1.15, 3.97, 53.02], [-0.73, 4.52, 51.39], [1.14, 3.94, 48.05], [-0.75, 4.49, 46.41], [1.14, 3.94, 44.77], [-0.75, 4.49, 41.57], [1.14, 3.94, 39.92], [-0.75, 4.49, 38.28], [1.12, 3.92, 35.06], [-0.76, 4.49, 33.43], [1.12, 3.92, 31.79], [1.7, 2.08, 54.66], [-4.53, 5.59, 53.02], [1.7, 2.08, 51.39], [-4.54, 5.56, 48.05], [1.69, 2.06, 46.41], [-4.55, 5.56, 44.77], [1.68, 2.06, 41.57], [-4.55, 5.57, 39.92], [1.69, 2.06, 38.28], [-4.57, 5.55, 35.06], [1.66, 2.03, 33.42], [-4.58, 5.54, 31.78], [-3.17, 6.95, 54.66], [-1.28, 6.4, 53.02], [-3.17, 6.95, 51.39], [-1.3, 6.38, 48.05], [-3.18, 6.93, 46.41], [-1.3, 6.38, 44.77], [-3.19, 6.93, 41.57], [-1.3, 6.38, 39.92], [-3.18, 6.93, 38.28], [-1.32, 6.36, 35.07], [-3.21, 6.9, 33.42], [-1.31, 6.37, 31.79]], "largest_force_eV_per_A": 0.042}, "notes_on_the_results": {"warnings": ["LaOF's bare levels, and so the dipole, are those of its partly filled plane, and may be far from a real surface's. So may the line-up, where the crystals hardly bond.", "The joined cell has rearranged, moving an atom of F in LaOF by 1.3 Å, and another search could end elsewhere."]}, "run_times": ["structure search with the learned potential PET-MAD and D3 (132 atoms): 210 s on 16 vCPUs (Intel Xeon).", "r²SCAN+rVV10 potentials and edges of a bulk crystal in our DFT code, 2 runs (6 atoms): 4 to 6 s each on 16 vCPUs (AMD EPYC).", "HSE06 band edges of a bulk crystal in our DFT code, 2 runs (6 atoms): 8 to 15 s each on 16 vCPUs (AMD EPYC).", "r²SCAN+rVV10 relaxation of a slab in our DFT code, 3 runs (60 to 132 atoms): 64 to 963 s each on 16 vCPUs (AMD EPYC).", "r²SCAN+rVV10 single point of a slab in our DFT code, 3 runs (60 to 132 atoms): 47 to 374 s each on 16 vCPUs (AMD EPYC, Intel Xeon)."]}